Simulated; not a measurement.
{"property": "nucleation of a metal on a surface: a small cluster, flat against heaped", "metal": "Ti", "atoms": 4, "substrate": "TiN(111), with a full layer of O in the places of the next N", "series": ["Ti clusters on TiN(111), with a full layer of O in the places of the next N, by the number of atoms", "Clusters of 4 atoms on TiN(111), with a full layer of O in the places of the next N, by the metal", "Clusters of 4 Ti atoms, by the substrate"], "slab": "The slab was cut from the bulk crystal, with 7 atomic layers, of which 4 are Ti. The lowest 3 are held at the bulk's places. A held layer of O covers its back. Its cell has 108 atoms. The full, ordered layer is an idealised ending.", "method": "Plane-wave PAW DFT, with a dipole correction, a 3×3 k-mesh and 0.15 eV of Gaussian smearing, from which the energies are extrapolated to none. r²SCAN+rVV10 (cutoff 570 eV) chose the structures. RPBE (510 eV) and PBEsol (510 eV) relaxed those again wherever they give a value, with no wider search. All are on r²SCAN+rVV10's lattice. In the DFT code each final energy had a search for lower electronic states with collinear spins, which doesn't try every magnetic order. There is no spin–orbit, zero-point or thermal term, and no vibrations were calculated. The free atom is in each method's lowest state, which needn't be the real atom's.", "search": "The learned potentials PET-MAD-S v1.6.0 and PET-OMat-S v1.0.0 (with D3) and a third one relaxed 450 random, grown and altered starts, and any that split or came within 4.3 Å of its periodic image was dropped. r²SCAN+rVV10 at 450 eV on a 2×2 k-mesh shifted off Γ began to relax 21 of their low structures, and went on with 7, of which 4 had the full settings. A potential also chose some of the relaxations' steps, but every structure here ends on DFT's own forces (at most 0.06 eV/Å, or 0.08 in the other relaxed methods).", "definitions": "A cluster is heaped if an atom sits on top of others, or stands over 1.2 Å above one and clearly further from the slab, so an upright one counts. Any other is called flat, and can be tilted, puckered or even three-dimensional. Either may be a saddle. One under which a bond of the slab has parted counts apart, as reacted. Reactions, alloying and defects weren't searched for. But for their difference, the energies are of the lower of flat and heaped, and a positive binding is a gain.", "known_errors": "This method missed our own marks against measurements. In r²SCAN+rVV10, dimers' binding on metals had a median error of 47% (0.09 eV; always guessing the measured median gives 34%), too strong in 6 of 14, with the right sign in 10 of 11 changes over 0.1 eV. Lone atoms' binding, nearly all on metals, had a median error of 26% (0.53 eV; always guessing the measured median gives 15%), too strong in 21 of 26, with the right sign in 48 of 62 changes over 0.1 eV. Whether the flat cluster of six is the lower gave the observed wetting in 50 of 59 pairs, and wrongly said 'wets' in 9 and 'does not wet' in 0, while guessing that metals alone are wetted gets 50. No nitride, silica or passivated face was among these. A search of twice the effort from another seed, on 25 random pairs of this sort, ended over 0.1 eV lower for 8 of 129 structures and as much higher for 1 (by at most 1.2 eV, or 11% of that one's binding against free atoms). It found 6 forms that the first hadn't, and missed 3. With a denser mesh (and a metal one layer thicker) or a wider sheet, the binding per atom of 12 clusters of four against free atoms moved by at most 0.09 eV (2%). Heaped less flat moved by at most 0.11 eV (10% of its mean size), but for one case whose new search missed the lowest heap, by 2.0 eV.", "doubts": ["Some of these results are doubtful; see the notes after them."], "energies_eV": {"heaped less flat, for the whole cluster (positive if flat is lower)": {"r²SCAN+rVV10": 0.89, "PBEsol": 1.1}, "binding per atom, against lone adatoms": {"r²SCAN+rVV10": -0.7, "PBEsol": -0.75}, "binding of the last atom, against a lone adatom": {"r²SCAN+rVV10": -0.99, "PBEsol": -1.06}, "energy per atom over the bulk metal": {"r²SCAN+rVV10": 0.33, "PBEsol": 0.24}, "binding per atom, against free atoms": {"r²SCAN+rVV10": 4.55, "PBEsol": 5.58}, "binding against two clusters, of 2 and 2 atoms": {"r²SCAN+rVV10": -0.9, "PBEsol": -0.91}}, "agreement_on_the_sign": {"heaped less flat, for the whole cluster (positive if flat is lower)": "all 2 methods agree", "binding per atom, against lone adatoms": "all 2 methods agree"}, "changes_of_form": ["In RPBE the flat cluster reacted with the surface.", "The methods' values for the flat cluster are of unlike magnetic states, whose atoms' moments sum to 6.1 μB in r²SCAN+rVV10, 1.4 μB in RPBE and 0.9 μB in PBEsol."], "reacted_over_the_lowest_intact_in_r²SCAN+rVV10_eV": -0.32, "structures_in_r²SCAN+rVV10": {"surface_cell_ang": [[10.35, 0.0], [-5.17, 8.96]], "flat": {"shape": "planar", "raised_atoms": 0, "distances_between_neighbours_ang": [2.76, 2.77, 2.8, 3.13], "each_atom's_nearest_in_the_slab_ang": ["O 1.89, O 1.93, O 1.99", "O 2.02, O 2.02, O 2.10", "O 2.01, O 2.01, O 2.01", "O 2.01, O 2.02, O 2.02"], "heights_over_the_clean_slab's_highest_atom_but_H_ang": [1.12, 1.31, 1.22, 1.23], "largest_move_of_a_slab_atom_but_H_ang": 0.35, "atoms'_Hirshfeld_moments_muB": [1.3, 1.7, 1.5, 1.5], "moment_of_the_cell_muB": 6.1, "work_function_eV": 3.47, "binding_within_the_cluster_lifted_off_and_frozen_eV": 4.32, "binding_of_that_frozen_cluster_to_the_slab_eV": 13.87, "distance_to_its_periodic_image_ang": 5.3, "atoms_from_its_middle_ang": ["Ti -3.23 -1.17 -0.10", "Ti -0.51 0.38 0.09", "Ti 1.87 1.79 0.00", "Ti 1.87 -1.01 0.01"], "nearest_slab_atoms_ang": ["O -2.42 -2.62 -1.00", "O -4.93 -1.10 -1.00", "O -2.34 0.40 -0.95", "O 0.10 2.03 -0.91", "O 2.96 0.39 -0.94", "O 2.73 3.29 -1.04", "O 0.10 -1.23 -0.96", "O 2.73 -2.50 -1.04", "Ti 1.06 0.40 -2.16", "Ti -1.52 -1.14 -2.28", "Ti -4.16 -2.65 -2.23", "Ti -4.11 0.43 -2.23", "Ti 1.01 3.42 -2.21", "Ti 3.70 1.88 -2.23", "Ti 1.02 -2.64 -2.23", "Ti 3.76 -1.10 -2.20", "Ti -1.56 1.92 -2.20", "N -3.25 -1.11 -3.40", "N 1.93 -1.09 -3.36", "N 1.91 1.88 -3.38"]}, "heaped": {"shape": "three-dimensional", "raised_atoms": 1, "distances_between_neighbours_ang": [2.56, 2.56, 2.56, 2.76, 2.76, 2.76], "each_atom's_nearest_in_the_slab_ang": ["O 3.56", "O 2.01, O 2.01, O 2.08", "O 2.01, O 2.01, O 2.08", "O 2.01, O 2.01, O 2.08"], "heights_over_the_clean_slab's_highest_atom_but_H_ang": [3.31, 1.31, 1.31, 1.31], "largest_move_of_a_slab_atom_but_H_ang": 0.22, "bader_charge_e": 3.44, "atoms'_Hirshfeld_moments_muB": [1.3, 0.4, 0.4, 0.4], "moment_of_the_cell_muB": 2.5, "work_function_eV": 3.17, "binding_within_the_cluster_lifted_off_and_frozen_eV": 6.58, "binding_of_that_frozen_cluster_to_the_slab_eV": 10.72, "distance_to_its_periodic_image_ang": 8.1, "atoms_from_its_middle_ang": ["Ti 0.00 0.00 1.50", "Ti 0.80 -1.38 -0.50", "Ti -1.59 0.00 -0.50", "Ti 0.80 1.38 -0.50"], "nearest_slab_atoms_ang": ["O -0.88 -1.53 -1.59", "O -0.88 1.53 -1.59", "O 1.76 0.00 -1.59", "O 1.67 2.89 -1.62", "O -3.34 0.00 -1.62", "O 1.67 -2.89 -1.62", "Ti 0.00 0.00 -2.88", "Ti -0.02 3.04 -2.82", "Ti 2.64 1.50 -2.82", "Ti -2.62 1.54 -2.82", "Ti 2.64 -1.50 -2.82", "Ti -2.62 -1.54 -2.82", "Ti -0.02 -3.04 -2.82"]}, "reacted": {"shape": "planar", "distances_between_neighbours_ang": [2.7, 2.79, 2.95, 3.18], "each_atom's_nearest_in_the_slab_ang": ["O 1.81, O 2.04, O 2.06", "O 1.90, O 1.91, O 1.97", "O 1.85, O 2.03, O 2.12", "O 1.94, O 1.99, O 2.00"], "heights_over_the_clean_slab's_highest_atom_but_H_ang": [1.38, 1.1, 1.21, 1.15], "slab_bonds_parted": {"O–Ti": 3}, "largest_move_of_a_slab_atom_but_H_ang": 2.15, "bader_charge_e": 5.09, "atoms'_Hirshfeld_moments_muB": [0.6, 1.1, -0.5, 1.1], "moment_of_the_cell_muB": 2.3, "work_function_eV": 3.57, "distance_to_its_periodic_image_ang": 5.4, "atoms_from_its_middle_ang": ["Ti -0.17 0.64 0.17", "Ti 2.58 2.22 -0.11", "Ti 0.13 -2.04 0.00", "Ti -2.54 -0.81 -0.06"], "nearest_slab_atoms_ang": ["O 0.88 -0.63 0.93", "O 3.38 0.75 -1.00", "O 3.38 3.70 -1.00", "O -1.76 -2.37 -0.91", "O 0.75 2.19 -0.83", "O -4.29 -0.74 -1.01", "O -1.85 0.84 -0.96", "O 0.76 -3.68 -1.02", "Ti -0.87 -0.76 -2.19", "Ti 1.62 3.71 -2.18", "Ti 4.31 2.23 -2.24", "Ti 1.71 -2.27 -2.25", "Ti 1.65 0.75 -2.25", "Ti -3.53 -2.30 -2.22", "Ti -3.55 0.80 -2.22", "Ti -0.92 2.25 -2.18", "Ti -0.97 -3.80 -2.17", "N 2.51 2.23 -3.39", "N -2.64 -0.76 -3.36", "N -0.08 -2.28 -3.39"]}}, "lone_adatom": {"binding_against_the_free_atom_eV": {"r²SCAN+rVV10": 5.25, "RPBE": 5.13, "PBEsol": 6.33}, "in_r²SCAN+rVV10": {"each_atom's_nearest_in_the_slab_ang": ["O 1.90, O 1.90, O 1.90"], "heights_over_the_clean_slab's_highest_atom_but_H_ang": [1.06], "largest_move_of_a_slab_atom_but_H_ang": 0.2, "bader_charge_e": 1.64, "atoms'_Hirshfeld_moments_muB": [0.9], "moment_of_the_cell_muB": 0.8, "work_function_eV": 4.25}}, "free_atom's_unpaired_electrons": {"r²SCAN+rVV10": 4.0, "RPBE": 3.7, "PBEsol": 4.0}, "bulk_metal_cohesive_energy_eV": {"r²SCAN+rVV10": 4.88, "RPBE": 4.81, "PBEsol": 5.82}, "clean_slab_in_r²SCAN+rVV10": {"work_function_eV": 5.64}, "other_runs": "Those of the lone adatom, the clean slab and the other references are in this pair's record of two atoms, and each smaller cluster's in its own.", "notes_on_the_results": {"doubts": ["With 4 Ti a reacted structure lies lower in r²SCAN+rVV10, so the intact ones that the energies use are only metastable."]}, "run_times": ["relaxations with a learned potential, and not DFT, 5 runs (112 atoms): 1 to 13 s each on one shared H100.", "search for a cluster's structures on the learned potential PET-MAD-S v1.6.0 (112 atoms): 584 s on 8 vCPUs (Intel Xeon).", "search for a cluster's structures on the learned potential PET-OMat-S v1.0.0 (112 atoms): 443 s on 8 vCPUs (Intel Xeon).", "r²SCAN+rVV10 points of a first look at a cluster, in the DFT code, 11 runs (112 atoms): 87 to 1,201 s each on 16 vCPUs (AMD EPYC, Intel Xeon, Intel Xeon Platinum 8259CL).", "r²SCAN+rVV10 points of a first look at a cluster (first steps chosen on PET-OMat-S v1.0.0, corrected to them), in the DFT code, 5 runs (112 atoms): 187 to 678 s each on 16 vCPUs (Intel Xeon, Intel Xeon 6975P-C).", "r²SCAN+rVV10 points of a first look at a cluster (first steps chosen on PET-MAD-S v1.6.0, corrected to them), in the DFT code, 5 runs (112 atoms): 149 to 569 s each on 16 vCPUs (AMD EPYC, Intel Xeon, Intel Xeon 6975P-C).", "r²SCAN+rVV10 points that relax a cluster (first steps chosen on PET-OMat-S v1.0.0, corrected to them), in the DFT code, 2 runs (112 atoms): 239 to 326 s each on 16 vCPUs (AMD EPYC, Intel Xeon).", "r²SCAN+rVV10 points that relax a cluster (first steps chosen on PET-MAD-S v1.6.0, corrected to them), in the DFT code, 3 runs (112 atoms): 123 to 248 s each on 16 vCPUs (AMD EPYC, Intel Xeon 6975P-C).", "r²SCAN+rVV10 points that relax a cluster, in the DFT code (112 atoms): 425 s on 16 vCPUs (AMD EPYC).", "r²SCAN+rVV10 points that relax a cluster, with the search for lower states (first steps chosen on PET-OMat-S v1.0.0, corrected to them), in the DFT code, 2 runs (112 atoms): 1,088 to 4,303 s each on 32 vCPUs (Intel Xeon).", "r²SCAN+rVV10 points that relax a cluster, with the search for lower states (first steps chosen on PET-MAD-S v1.6.0, corrected to them), in the DFT code (112 atoms): 2,179 s on 32 vCPUs (Intel Xeon).", "r²SCAN+rVV10 points that relax a cluster, with the search for lower states, in the DFT code (112 atoms): 1,783 s on 32 vCPUs (Intel Xeon).", "RPBE points that relax a cluster, with the search for lower states (first steps chosen on PET-OMat-S v1.0.0, corrected to them), in the DFT code (112 atoms): 1,714 s on 32 vCPUs (AMD EPYC 9755).", "PBEsol points that relax a cluster, with the search for lower states (first steps chosen on PET-OMat-S v1.0.0, corrected to them), in the DFT code (112 atoms): 420 s on 32 vCPUs (AMD EPYC).", "r²SCAN+rVV10 single points of a cluster lifted off its slab, with the search for lower states, in the DFT code, 2 runs (4 atoms): 380 to 1,355 s each on 8 vCPUs (AMD EPYC).", "RPBE points that relax a cluster, with the search for lower states (first steps chosen on PET-MAD-S v1.6.0, corrected to them), in the DFT code (112 atoms): 716 s on 32 vCPUs (AMD EPYC 9755).", "PBEsol points that relax a cluster, with the search for lower states (first steps chosen on PET-MAD-S v1.6.0, corrected to them), in the DFT code (112 atoms): 682 s on 32 vCPUs (AMD EPYC 9755)."]}